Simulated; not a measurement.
{"material": "P-3m1 NiTe₂(0001) on F-43m GaAs(111)B", "family": "metals on semiconductors and insulators", "design": {"substrate": "GaAs", "film": "NiTe2", "fit": 1}, "method": "One abrupt interface between two stoichiometric slabs in vacuum, at 0 K, with the film strained to the substrate. Indices are on the axes of each space group's standard setting. Each crystal was relaxed beforehand in r²SCAN+rVV10 in VASP. The learned potential PET-MAD ranked its faces and endings, and with D3 chose the arrangement, and but for magnetic metals and some other magnets set the film's thinning and inner displacements and each slab's far face, which DFT holds as they are. r²SCAN+rVV10 in our DFT code (PAW, 480 eV, dipole correction) relaxed up to 6 Å on each side of the interface, and the same atoms of each slab alone, for up to three pairs of endings. The values are those of the pair with the highest work of separation less the cost of its two cuts, which is the potential's less what the bare slabs gain in DFT. Band edges are those of the unstrained bulk crystals in HSE06, plus any spin–orbit shift from r²SCAN in VASP, lined up by the atoms' potentials in each slab's middle, and followed to the interface along any field there.", "check_against_measurements": {"summary": "The barriers were compared with published measurements on 249 pairs, whatever face was measured and with a pair's two barriers related by its measured gap, and were 0.45 eV off for electrons and 0.53 for holes (root mean square), with the largest misses on wide gaps. Their differences between two substrates under one metal beat predicting none, though for electrons only narrowly without the gaps of over 5 eV, but those between two metals on one substrate didn't: they were 0.44 eV off against 0.38, though 70% of those measured at 0.2 eV or more had the right sign. The works were compared with those of 62 pairs, mostly from liquid drops on ceramics or glass and then raised by 28% (the median by which the solid metals' calculated surface energies exceed their liquids' measured surface tensions), and were 0.76 J/m² too high on average, most of all on nitrides, SiC and diamond, and their differences were worse than predicting none (1.04 against 0.54 J/m²). The dipole is unchecked. Where two metals' barriers were calculated to differ by 0.65 eV or more, the measured difference was typically a third of that, so a ranking of metals is the calculation's, and may not hold in real contacts. The 25 electron barriers that were calculated at 0.6 eV or less, with 1.5 eV or more for holes, were 0.5 eV too low on average. About a fifth of the library was added after this comparison: most of its magnets, ordered alloys and semimetals, every crystal of over 24 atoms, and those with Pr, Nd or a noble gas. Eleven electron barriers with those metals, seven of them Cr's, were then 0.77 eV off, or 0.43 without Cr on BN, which was 2.2 eV too low. Three more were stopped unfinished.", "properties": {"electron barrier": {"bar": "missed, with an error in a change of substrate of 0.63 eV, against a bar of 0.40 and 1.31 for predicting no change", "least_change_taken_as_resolved": "0.65 eV"}, "hole barrier": {"bar": "missed, with an error in a change of substrate of 0.80 eV, against a bar of 0.40 and 1.71 for predicting no change", "least_change_taken_as_resolved": "0.8 eV"}}, "failed": {"a barrier's change between two metals on one substrate": "an error of 0.44 eV, against a bar of 0.40 and 0.38 for predicting no change", "work of separation": "an error in a change of 1.04 J/m², against a bar of 0.45 and 0.54 for predicting no change"}}, "known_limit": "Against measurements of liquid metals on crystals with a gap, this method's works of separation did worse than predicting no change. They are those of ideal, clean faces, and can be many times the measured ones, above all on diamond, SiC and nitrides. Our DFT code often warns that a k-mesh, which is shifted off Γ, lacks the crystal's symmetry. For 107 bulk crystals with that warning, the HSE06 gaps were within 0.1 eV of VASP's. Its effect on the slabs is untested.", "warnings": ["Nothing tests how far the two crystals would react in time, or whether this interface could be grown. Other faces, endings or oxygen contents can give very different values."], "caution": "Some of these results are doubtful; see the notes after them.", "substrate": {"formula": "GaAs", "space_group": "F-43m", "lattice_lengths_A": [5.65, 5.65, 5.65], "face": "(111)B", "cells_in_the_ending": 4, "outer_planes_before_relaxing": "Ga, As₄ at 2.4 Å", "on_the_relaxed_bare_face": "each element's outermost atom lies at a depth of 0.0 Å for Ga and 1.0 Å for As", "hse06_gap_eV": 1.31, "r2scan_rvv10_gap_without_spin_orbit_coupling_eV": 1.02, "spin_orbit_coupling_included": true, "bare_ionisation_energy_eV": 4.86, "bare_electron_affinity_eV": 3.55}, "film": {"formula": "NiTe2", "space_group": "P-3m1", "lattice_lengths_A": [3.849, 3.849, 5.288], "face": "(0001)", "cells_in_the_ending": 1, "outer_planes_before_relaxing": "Te, Ni at 1.3 Å, Te at 2.6 Å", "on_the_relaxed_bare_face": "each element's outermost atom lies at a depth of 0.0 Å for Te and 1.3 Å for Ni", "note": "The lattice lengths are the unstrained crystal's, and the bare levels the strained film's.", "bare_work_function_eV": 4.73}, "fit": "4 cells of NiTe₂(0001) on 4 of GaAs(111)B, with [1-210] along [10-1], in 55.3 Å² and 92 atoms; the film is strained by +3.8% and +3.8% in the plane and −5.2% along its normal", "values": {"electron_barrier_eV": 1.15, "hole_barrier_eV": 0.16, "work_of_separation_J_per_m2": 0.72, "shortest_distance_across_A": 2.38, "interface_dipole_eV": 0.03}, "standard_errors": {}, "definitions": {"electron_barrier_eV": "The substrate's conduction edge less the Fermi level.", "hole_barrier_eV": "The Fermi level less the substrate's valence edge.", "work_of_separation_J_per_m2": "The energy to part the interface into two relaxed slabs, with the film still strained.", "shortest_distance_across_A": "The shortest distance between an atom of the substrate and one of the film.", "interface_dipole_eV": "How far joining raises the film's levels against the substrate's, from where a common vacuum level puts them."}, "search": ["the learned potential PET-MAD, with D3's dispersion, relaxed 32 placings of 2 pairs of endings, and has a work of separation of 0.74 J/m² for this one", "GaAs(111)B is made neutral by a partly filled outer plane, and ends, before relaxing and in 4 cells of its face, in Ga, As₄ at 2.4 Å", "NiTe₂ ends, before relaxing and in one cell of its face, in Te, Ni at 1.3 Å, Te at 2.6 Å"], "other_endings": ["in the same DFT with GaAs ending in As₃, Ga₄ at 0.8 Å, which ranks 0.43 J/m² behind: electron barrier 0.72 eV, hole barrier 0.59 eV, dipole −0.53 eV and work of separation 0.41 J/m², with a bare ionisation energy of 5.85 eV for GaAs and Te–As nearest across (its joined cell's furthest atom, of Ga, moved 0.49 Å; less sure, for states deep in a bare slab's gap)"], "bonding": "shortest distance across 2.38 Å (Ni–Ga, the film's atom first); contacts within 1.17 times their covalent radii and 0.7 Å of both atoms' shortest: Ni–Ga 1.8 per nm² at 2.38 Å, Te–Ga 5.4 per nm² at 2.63–2.76 Å, Te–As 1.8 per nm² at 2.70 Å", "structure": {"cell_A": [[7.99, 0.0, 0.0], [-3.995, 6.919, 0.0], [0.0, 0.0, 50.4]], "symbols": "Ga Ga Ga As As As As Ga Ga Ga Ga As As As As Ga Ga Ga Ga As As As As Ga Ga Ga Ga As As As As Ga Ga Ga Ga As As As As Ga Ga Ga Ga As As As As Ga Ga Ga Ga As As As As Ga Te Ni Te Te Ni Te Te Ni Te Te Ni Te Te Ni Te Te Ni Te Te Ni Te Te Ni Te Te Ni Te Te Ni Te Te Ni Te Te Ni Te", "substrate_atoms": 56, "positions_from_the_learned_potential_A": [[2.15, 5.67, 7.46], [3.99, 2.48, 7.46], [-2.15, 5.67, 7.46], [-1.75, 3.31, 7.55], [-0.0, 0.29, 7.55], [1.74, 3.31, 7.54], [-0.0, 6.91, 7.61], [0.0, 0.0, 10.03], [-1.99, 3.45, 10.03], [0.0, 6.92, 10.1], [1.99, 3.45, 10.03], [0.0, 4.6, 10.89], [1.99, 1.16, 10.89], [4.0, 4.61, 10.88], [6.0, 1.15, 10.89], [2.0, 1.15, 13.33], [-0.0, 4.61, 13.33], [5.99, 1.15, 13.33], [3.99, 4.61, 13.33], [2.0, 5.77, 14.15], [3.99, 2.31, 14.15], [-2.0, 5.77, 14.15], [-0.0, 2.31, 14.15], [3.99, 2.31, 16.59], [2.0, 5.77, 16.59], [0.0, 2.31, 16.59], [-2.0, 5.77, 16.59], [0.0, 0.0, 17.41], [5.99, 3.46, 17.41], [3.99, 0.0, 17.41], [2.0, 3.46, 17.41], [5.99, 3.46, 19.85], [0.0, 0.0, 19.85], [2.0, 3.46, 19.85], [3.99, 0.0, 19.85], [2.0, 1.15, 20.67], [-0.0, 4.61, 20.67], [5.99, 1.15, 20.67], [3.99, 4.61, 20.67], [-0.0, 4.61, 23.12], [2.0, 1.15, 23.12], [3.99, 4.61, 23.12], [5.99, 1.15, 23.12], [4.0, 2.29, 23.99], [2.0, 5.78, 23.87], [-0.0, 2.31, 23.94], [-2.0, 5.76, 23.92], [2.13, 5.86, 26.29], [4.1, 2.37, 26.48], [-2.13, 5.72, 26.37], [-0.09, 2.27, 26.41], [-1.97, 3.49, 27.43], [0.0, 0.03, 27.4], [2.0, 3.53, 27.03], [-0.01, 6.86, 27.07], [1.92, 4.23, 29.31], [4.27, 2.88, 42.94], [2.28, 4.03, 41.69], [4.27, 5.18, 40.48], [4.27, 2.88, 37.87], [2.27, 4.03, 36.64], [4.27, 5.19, 35.4], [4.27, 2.75, 32.93], [2.37, 3.95, 31.65], [4.3, 5.22, 30.34], [-1.72, 6.34, 42.94], [0.28, 0.57, 41.69], [2.28, 1.72, 40.48], [-1.72, 6.34, 37.87], [0.27, 0.57, 36.64], [2.27, 1.73, 35.4], [-1.69, 6.28, 32.81], [0.2, 0.59, 31.61], [2.14, 1.7, 30.38], [0.28, 2.88, 42.94], [-1.72, 4.03, 41.69], [0.28, 5.18, 40.48], [0.27, 2.88, 37.87], [-1.72, 4.03, 36.64], [0.27, 5.19, 35.4], [0.25, 3.0, 32.73], [-1.84, 3.98, 31.69], [-0.12, 5.88, 29.55], [2.28, 6.34, 42.94], [4.28, 0.57, 41.69], [6.27, 1.72, 40.48], [2.27, 6.34, 37.87], [4.27, 0.57, 36.64], [6.27, 1.73, 35.4], [2.2, 6.29, 32.68], [4.27, 0.63, 31.48], [6.26, 1.86, 30.33]], "relaxed_positions_A": [[2.15, 5.67, 7.46], [3.99, 2.48, 7.46], [-2.15, 5.67, 7.46], [-1.75, 3.31, 7.55], [-0.0, 0.29, 7.55], [1.74, 3.31, 7.54], [-0.0, 6.91, 7.61], [0.0, 0.0, 10.03], [-1.99, 3.45, 10.03], [0.0, 6.92, 10.1], [1.99, 3.45, 10.03], [0.0, 4.6, 10.89], [1.99, 1.16, 10.89], [4.0, 4.61, 10.88], [6.0, 1.15, 10.89], [2.0, 1.15, 13.33], [0.0, 4.61, 13.33], [5.99, 1.15, 13.33], [3.99, 4.61, 13.33], [2.0, 5.77, 14.15], [3.99, 2.31, 14.15], [-2.0, 5.77, 14.15], [0.0, 2.31, 14.15], [3.99, 2.31, 16.59], [2.0, 5.77, 16.59], [0.0, 2.31, 16.59], [-2.0, 5.77, 16.59], [0.0, 0.0, 17.41], [5.99, 3.46, 17.41], [3.99, 0.0, 17.41], [2.0, 3.46, 17.41], [5.99, 3.46, 19.85], [0.0, 0.0, 19.85], [2.0, 3.46, 19.85], [3.99, 0.0, 19.85], [2.0, 1.15, 20.67], [0.0, 4.61, 20.67], [5.99, 1.15, 20.67], [3.99, 4.61, 20.67], [0.0, 4.61, 23.12], [2.0, 1.15, 23.12], [3.99, 4.61, 23.12], [5.99, 1.15, 23.12], [4.0, 2.29, 23.98], [2.0, 5.78, 23.88], [-0.0, 2.31, 23.94], [-2.0, 5.76, 23.93], [2.14, 5.88, 26.3], [4.1, 2.36, 26.48], [-2.09, 5.74, 26.38], [-0.07, 2.3, 26.4], [-1.96, 3.48, 27.41], [0.04, 0.05, 27.38], [2.02, 3.54, 27.01], [0.01, 6.86, 27.09], [1.9, 4.2, 29.31], [4.17, 2.89, 42.89], [2.18, 4.04, 41.65], [4.17, 5.2, 40.43], [4.16, 2.89, 37.83], [2.17, 4.05, 36.59], [4.16, 5.2, 35.36], [4.25, 2.77, 32.92], [2.36, 3.93, 31.63], [4.26, 5.25, 30.29], [-1.82, 6.35, 42.89], [0.18, 0.58, 41.65], [2.17, 1.74, 40.43], [-1.83, 6.35, 37.83], [0.17, 0.59, 36.59], [2.17, 1.74, 35.36], [-1.7, 6.27, 32.83], [0.14, 0.61, 31.57], [2.09, 1.68, 30.34], [0.18, 2.89, 42.89], [-1.82, 4.04, 41.65], [0.18, 5.2, 40.43], [0.17, 2.89, 37.83], [-1.83, 4.05, 36.59], [0.17, 5.2, 35.36], [0.21, 2.98, 32.72], [-1.87, 4.02, 31.63], [-0.13, 5.85, 29.59], [2.17, 6.35, 42.89], [4.17, 0.58, 41.65], [6.17, 1.74, 40.43], [2.17, 6.35, 37.83], [4.16, 0.59, 36.59], [6.16, 1.74, 35.36], [2.19, 6.29, 32.67], [4.24, 0.67, 31.45], [6.22, 1.91, 30.25]], "largest_force_eV_per_A": 0.017}, "notes_on_the_results": {"warnings": ["Alone, the slab of GaAs has states deep in its gap, as a face that isn't fully reconstructed does. Its bare levels, the dipole and the work may therefore be far from a real surface's, and so may the line-up where the crystals hardly bond.", "Alone, the slab of GaAs has rearranged, moving an atom of Ga by 2.6 Å. Its bare levels are that slab's, and the work is measured against it."]}, "run_times": ["structure search with the learned potential PET-MAD and D3 (92 atoms): 145 s on 16 vCPUs (Intel Xeon).", "r²SCAN+rVV10 potentials and edges of a bulk crystal in our DFT code (2 atoms): 9 s on 16 vCPUs (Intel Xeon).", "HSE06 band edges of a bulk crystal in our DFT code (2 atoms): 11 s on 16 vCPUs (Intel Xeon).", "r²SCAN+rVV10 relaxation of a slab in our DFT code, 5 runs (36 to 92 atoms): 27 to 203 s each on 16 vCPUs (AMD EPYC, Intel Xeon).", "r²SCAN+rVV10 single point of a slab in our DFT code, 5 runs (36 to 92 atoms): 58 to 440 s each on 16 vCPUs (AMD EPYC)."]}